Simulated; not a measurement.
{"series": "On a face-centred cubic metal's (111) face with an adatom, a metal atom takes 2 HCOO", "what_changes": "the metal", "about": "These values are gathered from the members' own records, and the series may have further members that aren't given here. A pair of members is compared in the methods that have both. The methods disagree on it if two put it in opposite orders, each by more than any stated margin, and it's otherwise too close to tell if one is within that margin. Signs are counted likewise. A percentage is null where the mean size is within the margin. Agreement between methods doesn't show that they're right.", "quantities": [{"quantity": "the energy to take up the last ligand from its acid, in eV", "methods_and_checks": ["A model of a step in thermal atomic layer etching. Materials and reagents are varied systematically, so this pair needn't be a known or workable etch. Each value is the energy of its equation's right side less the left, so a large positive one is a very unfavourable step. What isn't in square brackets is a gas. Each gas is the one written molecule, though some would condense or form dimers, as those of Al and Ga do strongly. Plane-wave PAW DFT, with no zero-point terms. Learned potentials proposed the structures, r²SCAN+rVV10 converged them, and any other method is a single point on those. RPBE has no dispersion term, so can put a state that dispersion binds, as it does a large adsorbed molecule, far too high. This sort of step hasn't been checked against measurements on surfaces."], "members": [{"member": "Cu", "note": "[Cu with 1 HCOO] + HCOOH → [Cu with 2 HCOO] + 0.5 H₂.", "r²SCAN+rVV10": -0.89, "rev-vdW-DF2": -0.59, "RPBE": 0.07}, {"member": "Ir", "note": "[Ir with 1 HCOO] + HCOOH → [Ir with 2 HCOO] + 0.5 H₂.", "r²SCAN+rVV10": -1.21, "rev-vdW-DF2": -0.97, "RPBE": -0.26}, {"member": "Ni", "note": "[Ni with 1 HCOO] + HCOOH → [Ni with 2 HCOO] + 0.5 H₂.", "r²SCAN+rVV10": -1.35, "rev-vdW-DF2": -0.73, "RPBE": 0.01}, {"member": "Rh", "note": "[Rh with 1 HCOO] + HCOOH → [Rh with 2 HCOO] + 0.5 H₂. Its own record lists a doubt.", "r²SCAN+rVV10": -1.04, "rev-vdW-DF2": -0.83, "RPBE": -0.14}], "agreement": {"margin": 0.03, "rev-vdW-DF2 against r²SCAN+rVV10": {"on_each_member's_sign": {"agree": 4, "disagree": 0}, "on_each_pair's_order": {"agree": 4, "disagree": 2}, "mean_difference": 0.343, "mean_absolute_difference_as_percent_of_the_mean_size": 30.5, "mean_absolute_difference_in_changes_between_members_as_percent_of_their_mean_size": 83.2}, "RPBE against r²SCAN+rVV10": {"on_each_member's_sign": {"agree": 2, "disagree": 1, "too_close_to_tell": 1}, "on_each_pair's_order": {"agree": 4, "disagree": 2}, "mean_difference": 1.04, "mean_absolute_difference_as_percent_of_the_mean_size": 92.9, "mean_absolute_difference_in_changes_between_members_as_percent_of_their_mean_size": 89.7}}}, {"quantity": "the energy for the atom to leave with its ligands, in eV", "methods_and_checks": ["A model of a step in thermal atomic layer etching. Materials and reagents are varied systematically, so this pair needn't be a known or workable etch. Each value is the energy of its equation's right side less the left, so a large positive one is a very unfavourable step. What isn't in square brackets is a gas. Each gas is the one written molecule, though some would condense or form dimers, as those of Al and Ga do strongly. Plane-wave PAW DFT, with no zero-point terms. Learned potentials proposed the structures, r²SCAN+rVV10 converged them, and any other method is a single point on those. RPBE has no dispersion term, so can put a state that dispersion binds, as it does a large adsorbed molecule, far too high. This sort of step hasn't been checked against measurements on surfaces."], "members": [{"member": "Cu", "note": "[Cu with 2 HCOO] → [flat surface] + Cu(HCOO)₂.", "r²SCAN+rVV10": 2.8, "rev-vdW-DF2": 2.43, "RPBE": 1.11}, {"member": "Ir", "note": "[Ir with 2 HCOO] → [flat surface] + Ir(HCOO)₂.", "r²SCAN+rVV10": 4.87, "rev-vdW-DF2": 4.47, "RPBE": 2.88}, {"member": "Ni", "note": "[Ni with 2 HCOO] → [flat surface] + Ni(HCOO)₂. In r²SCAN+rVV10 another spin of Ni(HCOO)₂ lies within 0.3 eV, which the other methods didn't calculate and may prefer.", "r²SCAN+rVV10": 3.19, "rev-vdW-DF2": 2.96, "RPBE": 1.4}, {"member": "Rh", "note": "[Rh with 2 HCOO] → [flat surface] + Rh(HCOO)₂. Its own record lists a doubt.", "r²SCAN+rVV10": 3.85, "rev-vdW-DF2": 3.65, "RPBE": 2.17}], "agreement": {"margin": 0.03, "all methods but RPBE": {"on_each_member's_sign": {"agree": 4, "disagree": 0}, "on_each_pair's_order": {"agree": 6, "disagree": 0}}, "all methods": {"on_each_member's_sign": {"agree": 4, "disagree": 0}, "on_each_pair's_order": {"agree": 6, "disagree": 0}}, "rev-vdW-DF2 against r²SCAN+rVV10": {"on_each_member's_sign": {"agree": 4, "disagree": 0}, "on_each_pair's_order": {"agree": 6, "disagree": 0}, "mean_difference": -0.3, "mean_absolute_difference_as_percent_of_the_mean_size": 8.2, "mean_absolute_difference_in_changes_between_members_as_percent_of_their_mean_size": 10.8}, "RPBE against r²SCAN+rVV10": {"on_each_member's_sign": {"agree": 4, "disagree": 0}, "on_each_pair's_order": {"agree": 6, "disagree": 0}, "mean_difference": -1.79, "mean_absolute_difference_as_percent_of_the_mean_size": 48.6, "mean_absolute_difference_in_changes_between_members_as_percent_of_their_mean_size": 15.0}}}, {"quantity": "the energy of the whole removal from this site, in eV", "methods_and_checks": ["A model of a step in thermal atomic layer etching. Materials and reagents are varied systematically, so this pair needn't be a known or workable etch. Each value is the energy of its equation's right side less the left, so a large positive one is a very unfavourable step. What isn't in square brackets is a gas. Each gas is the one written molecule, though some would condense or form dimers, as those of Al and Ga do strongly. Plane-wave PAW DFT, with no zero-point terms. Learned potentials proposed the structures, r²SCAN+rVV10 converged them, and any other method is a single point on those. RPBE has no dispersion term, so can put a state that dispersion binds, as it does a large adsorbed molecule, far too high. This sort of step hasn't been checked against measurements on surfaces."], "members": [{"member": "Cu", "note": "[surface] + 2 HCOOH → [flat surface] + Cu(HCOO)₂ + H₂.", "r²SCAN+rVV10": 0.69, "rev-vdW-DF2": 0.95, "RPBE": 0.86}, {"member": "Ir", "note": "[surface] + 2 HCOOH → [flat surface] + Ir(HCOO)₂ + H₂.", "r²SCAN+rVV10": 1.95, "rev-vdW-DF2": 2.09, "RPBE": 1.95}, {"member": "Ni", "note": "[surface] + 2 HCOOH → [flat surface] + Ni(HCOO)₂ + H₂. In r²SCAN+rVV10 another spin of Ni(HCOO)₂ lies within 0.3 eV, which the other methods didn't calculate and may prefer.", "r²SCAN+rVV10": 0.12, "rev-vdW-DF2": 0.96, "RPBE": 0.74}, {"member": "Rh", "note": "[surface] + 2 HCOOH → [flat surface] + Rh(HCOO)₂ + H₂. Its own record lists a doubt.", "r²SCAN+rVV10": 1.4, "rev-vdW-DF2": 1.58, "RPBE": 1.48}], "agreement": {"margin": 0.03, "all methods but RPBE": {"on_each_member's_sign": {"agree": 4, "disagree": 0}, "on_each_pair's_order": {"agree": 5, "disagree": 0, "too_close_to_tell": 1}}, "all methods": {"on_each_member's_sign": {"agree": 4, "disagree": 0}, "on_each_pair's_order": {"agree": 5, "disagree": 0, "too_close_to_tell": 1}}, "rev-vdW-DF2 against r²SCAN+rVV10": {"on_each_member's_sign": {"agree": 4, "disagree": 0}, "on_each_pair's_order": {"agree": 5, "disagree": 0, "too_close_to_tell": 1}, "mean_difference": 0.355, "mean_absolute_difference_as_percent_of_the_mean_size": 34.1, "mean_absolute_difference_in_changes_between_members_as_percent_of_their_mean_size": 35.2}, "RPBE against r²SCAN+rVV10": {"on_each_member's_sign": {"agree": 4, "disagree": 0}, "on_each_pair's_order": {"agree": 6, "disagree": 0}, "mean_difference": 0.218, "mean_absolute_difference_as_percent_of_the_mean_size": 20.9, "mean_absolute_difference_in_changes_between_members_as_percent_of_their_mean_size": 31.5}}}, {"quantity": "the energy of the whole removal from the bulk crystal, in eV", "methods_and_checks": ["A model of a step in thermal atomic layer etching. Materials and reagents are varied systematically, so this pair needn't be a known or workable etch. Each value is the energy of its equation's right side less the left, so a large positive one is a very unfavourable step. What isn't in square brackets is a gas. Each gas is the one written molecule, though some would condense or form dimers, as those of Al and Ga do strongly. Plane-wave PAW DFT, with no zero-point terms. Learned potentials proposed the structures, r²SCAN+rVV10 converged them, and any other method is a single point on those. RPBE has no dispersion term, so can put a state that dispersion binds, as it does a large adsorbed molecule, far too high. This sort of step hasn't been checked against measurements on surfaces."], "members": [{"member": "Cu", "note": "[Cu's share of the crystal] + 2 HCOOH → Cu(HCOO)₂ + H₂.", "r²SCAN+rVV10": 1.66, "rev-vdW-DF2": 1.78, "RPBE": 1.58}, {"member": "Ir", "note": "[Ir's share of the crystal] + 2 HCOOH → Ir(HCOO)₂ + H₂.", "r²SCAN+rVV10": 4.09, "rev-vdW-DF2": 4.08, "RPBE": 3.74}, {"member": "Ni", "note": "[Ni's share of the crystal] + 2 HCOOH → Ni(HCOO)₂ + H₂. In r²SCAN+rVV10 another spin of Ni(HCOO)₂ lies within 0.3 eV, which the other methods didn't calculate and may prefer.", "r²SCAN+rVV10": 1.43, "rev-vdW-DF2": 2.1, "RPBE": 1.74}, {"member": "Rh", "note": "[Rh's share of the crystal] + 2 HCOOH → Rh(HCOO)₂ + H₂. Its own record lists a doubt.", "r²SCAN+rVV10": 2.99, "rev-vdW-DF2": 3.2, "RPBE": 2.78}], "agreement": {"margin": 0.03, "all methods but RPBE": {"on_each_member's_sign": {"agree": 4, "disagree": 0}, "on_each_pair's_order": {"agree": 5, "disagree": 1}}, "all methods": {"on_each_member's_sign": {"agree": 4, "disagree": 0}, "on_each_pair's_order": {"agree": 5, "disagree": 1}}, "rev-vdW-DF2 against r²SCAN+rVV10": {"on_each_member's_sign": {"agree": 4, "disagree": 0}, "on_each_pair's_order": {"agree": 5, "disagree": 1}, "mean_difference": 0.248, "mean_absolute_difference_as_percent_of_the_mean_size": 9.9, "mean_absolute_difference_in_changes_between_members_as_percent_of_their_mean_size": 22.9}, "RPBE against r²SCAN+rVV10": {"on_each_member's_sign": {"agree": 4, "disagree": 0}, "on_each_pair's_order": {"agree": 5, "disagree": 1}, "mean_difference": -0.0825, "mean_absolute_difference_as_percent_of_the_mean_size": 9.3, "mean_absolute_difference_in_changes_between_members_as_percent_of_their_mean_size": 22.7}}}]}